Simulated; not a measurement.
{"series": "Defects on a site of Ca in fluorite-type CaF2, at the charge -1", "what_changes": "the guest", "about": "These values are gathered from the members' own records, and the series may have further members that aren't given here. A pair of members is compared in the methods that have both. The methods disagree on it if two put it in opposite orders, each by more than any stated margin, and it's otherwise too close to tell if one is within that margin. Signs are counted likewise. A percentage is null where the mean size is within the margin. Agreement between methods doesn't show that they're right.", "quantities": [{"quantity": "the relaxation volume with the Fermi level tied to the valence band's edge, in Å³", "methods_and_checks": ["Plane-wave PAW DFT, from supercells' stresses, with each method on its own lattice. Against measurements, and as a share of their mean size, HSE06 missed the volumes of 12 dopants in Si, Ge, GaAs and diamond by 20% on average, the pressure shifts of 16 levels in Si, Ge, GaAs and InP by 19%, and the traceless dipoles of 6 defects in Si and diamond by 26%, with every clear sign right. Most of those levels' shifts are largely the band's own. No other host was checked, and so no oxide or nitride."], "members": [{"member": "Na on a site of Ca", "HSE06": 4.6, "DD-r²SCAN": 3.6, "r²SCAN": 3.6}, {"member": "a vacancy of Ca", "HSE06": 11.7, "r²SCAN": 9.4, "HSEsol": 10.2}], "agreement": {"margin": 0.7, "all methods": {"on_each_member's_sign": {"agree": 2, "disagree": 0}, "on_each_pair's_order": {"agree": 1, "disagree": 0}}, "r²SCAN against HSE06": {"on_each_member's_sign": {"agree": 2, "disagree": 0}, "on_each_pair's_order": {"agree": 1, "disagree": 0}, "mean_difference": -1.65, "mean_absolute_difference_as_percent_of_the_mean_size": 20.2, "mean_absolute_difference_in_changes_between_members_as_percent_of_their_mean_size": 18.3}}}]}